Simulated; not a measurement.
{"material": "Im-3m Li(100) on R-3m MgCN₂(01-12)", "family": "metals on semiconductors and insulators", "design": {"substrate": "MgCN2", "film": "Li", "fit": 1}, "method": "One abrupt interface between two stoichiometric slabs in vacuum, at 0 K, with the film strained to the substrate. Indices are on the axes of each space group's standard setting. Each crystal was relaxed beforehand in r²SCAN+rVV10 in VASP. The learned potential PET-MAD ranked its faces and endings, and with D3 chose the arrangement, and but for magnetic metals and some other magnets set the film's thinning and inner displacements and each slab's far face, which DFT holds as they are. r²SCAN+rVV10 in our DFT code (PAW, 480 eV, dipole correction) relaxed up to 6 Å on each side of the interface, and the same atoms of each slab alone, for up to three pairs of endings. The values are those of the pair with the highest work of separation less the cost of its two cuts, which is the potential's less what the bare slabs gain in DFT. Band edges are those of the unstrained bulk crystals in HSE06, plus any spin–orbit shift from r²SCAN in VASP, lined up by the atoms' potentials in each slab's middle, and followed to the interface along any field there.", "check_against_measurements": {"summary": "The barriers were compared with published measurements on 249 pairs, whatever face was measured and with a pair's two barriers related by its measured gap, and were 0.45 eV off for electrons and 0.53 for holes (root mean square), with the largest misses on wide gaps. Their differences between two substrates under one metal beat predicting none, though for electrons only narrowly without the gaps of over 5 eV, but those between two metals on one substrate didn't: they were 0.44 eV off against 0.38, though 70% of those measured at 0.2 eV or more had the right sign. The works were compared with those of 62 pairs, mostly from liquid drops on ceramics or glass and then raised by 28% (the median by which the solid metals' calculated surface energies exceed their liquids' measured surface tensions), and were 0.76 J/m² too high on average, most of all on nitrides, SiC and diamond, and their differences were worse than predicting none (1.04 against 0.54 J/m²). The dipole is unchecked. Where two metals' barriers were calculated to differ by 0.65 eV or more, the measured difference was typically a third of that, so a ranking of metals is the calculation's, and may not hold in real contacts. The 25 electron barriers that were calculated at 0.6 eV or less, with 1.5 eV or more for holes, were 0.5 eV too low on average. About a fifth of the library was added after this comparison: most of its magnets, ordered alloys and semimetals, every crystal of over 24 atoms, and those with Pr, Nd or a noble gas. Eleven electron barriers with those metals, seven of them Cr's, were then 0.77 eV off, or 0.43 without Cr on BN, which was 2.2 eV too low. Three more were stopped unfinished.", "properties": {"electron barrier": {"bar": "missed, with an error in a change of substrate of 0.63 eV, against a bar of 0.40 and 1.31 for predicting no change", "least_change_taken_as_resolved": "0.65 eV"}, "hole barrier": {"bar": "missed, with an error in a change of substrate of 0.80 eV, against a bar of 0.40 and 1.71 for predicting no change", "least_change_taken_as_resolved": "0.8 eV"}}, "failed": {"a barrier's change between two metals on one substrate": "an error of 0.44 eV, against a bar of 0.40 and 0.38 for predicting no change", "work of separation": "an error in a change of 1.04 J/m², against a bar of 0.45 and 0.54 for predicting no change"}}, "known_limit": "Against measurements of liquid metals on crystals with a gap, this method's works of separation did worse than predicting no change. They are those of ideal, clean faces, and can be many times the measured ones, above all on diamond, SiC and nitrides. Our DFT code often warns that a k-mesh, which is shifted off Γ, lacks the crystal's symmetry. For 107 bulk crystals with that warning, the HSE06 gaps were within 0.1 eV of VASP's. Its effect on the slabs is untested.", "warnings": ["Nothing tests how far the two crystals would react in time, or whether this interface could be grown. Other faces, endings or oxygen contents can give very different values."], "substrate": {"formula": "MgCN2", "space_group": "R-3m", "lattice_lengths_A": [3.243, 3.243, 14.116], "face": "(01-12)", "cells_in_the_ending": 1, "outer_planes_before_relaxing": "N, MgC at 0.5 Å, N at 0.9 Å, N at 2.6 Å", "on_the_relaxed_bare_face": "each element's outermost atom lies at a depth of 0.0 Å for N, 0.3 Å for C and 0.5 Å for Mg", "hse06_gap_eV": 5.03, "r2scan_rvv10_gap_without_spin_orbit_coupling_eV": 4.21, "spin_orbit_coupling_included": false, "bare_ionisation_energy_eV": 6.16, "bare_electron_affinity_eV": 1.13}, "film": {"formula": "Li", "space_group": "Im-3m", "lattice_lengths_A": [3.474, 3.474, 3.474], "face": "(100)", "cells_in_the_ending": 1, "outer_planes_before_relaxing": "Li, Li at 1.7 Å", "note": "The lattice lengths are the unstrained crystal's, and the bare levels the strained film's.", "bare_work_function_eV": 3.04}, "fit": "4 cells of Li(100) on 3 of MgCN₂(01-12), with [01-1] along [01-1-1], in 49.3 Å² and 112 atoms; the film is strained by +3.1% and −1.0% in the plane and −1.2% along its normal", "values": {"electron_barrier_eV": 1.41, "hole_barrier_eV": 3.61, "work_of_separation_J_per_m2": 0.39, "shortest_distance_across_A": 2.08, "interface_dipole_eV": 0.49}, "standard_errors": {}, "definitions": {"electron_barrier_eV": "The substrate's conduction edge less the Fermi level.", "hole_barrier_eV": "The Fermi level less the substrate's valence edge.", "work_of_separation_J_per_m2": "The energy to part the interface into two relaxed slabs, with the film still strained.", "shortest_distance_across_A": "The shortest distance between an atom of the substrate and one of the film.", "interface_dipole_eV": "How far joining raises the film's levels against the substrate's, from where a common vacuum level puts them."}, "search": ["the learned potential PET-MAD, with D3's dispersion, relaxed 32 placings, and has a work of separation of 0.73 J/m² for this one", "MgCN₂ ends, before relaxing and in one cell of its face, in N, MgC at 0.5 Å, N at 0.9 Å, N at 2.6 Å"], "other_endings": [], "bonding": "shortest distance across 2.08 Å (Li–N, the film's atom first); contacts within 1.17 times their covalent radii and 0.7 Å of both atoms' shortest: Li–N 4.1 per nm² at 2.08 Å", "structure": {"cell_A": [[0.0, 5.064, 0.0], [-9.729, 0.0, 0.0], [0.0, 0.0, 43.2]], "symbols": "N Mg C N N Mg C N N Mg C N N Mg C N N Mg C N N Mg C N N Mg C N N Mg C N N Mg C N N Mg C N N Mg C N N Mg C N N Mg C N N Mg C N N Mg C N N Mg C N N Mg C N N Mg C N N Mg C N N Mg C N N Mg C N Li Li Li Li Li Li Li Li Li Li Li Li Li Li Li Li Li Li Li Li Li Li Li Li Li Li Li Li", "substrate_atoms": 84, "positions_from_the_learned_potential_A": [[-4.87, 2.48, 7.09], [-3.24, 3.78, 7.53], [-4.86, 1.31, 7.41], [-4.86, 0.13, 7.78], [-3.24, 3.56, 9.66], [-4.87, 4.95, 10.02], [-6.49, 2.41, 10.07], [-6.49, 1.26, 10.48], [-4.86, 4.58, 12.2], [-6.49, 0.91, 12.66], [-4.86, 3.44, 12.66], [-4.86, 2.3, 13.11], [-3.24, 0.56, 14.81], [-4.86, 1.95, 15.27], [-3.24, 4.48, 15.27], [-6.49, 3.34, 15.72], [-4.86, 1.59, 17.42], [-6.49, 2.99, 17.87], [-4.86, 0.46, 17.87], [-4.86, 4.38, 18.33], [-3.26, 2.65, 20.17], [-4.86, 4.08, 20.36], [-6.44, 1.51, 20.58], [-6.43, 0.35, 20.99], [-4.86, 3.75, 23.52], [-6.5, 0.08, 23.06], [-4.86, 2.52, 23.67], [-4.86, 1.31, 23.82], [-1.62, 2.48, 7.09], [-0.0, 3.78, 7.53], [-1.62, 1.31, 7.41], [-1.62, 0.13, 7.78], [-0.0, 3.56, 9.66], [-1.62, 4.95, 10.02], [-3.24, 2.41, 10.07], [-3.24, 1.26, 10.48], [-1.62, 4.58, 12.2], [-3.24, 0.91, 12.66], [-1.62, 3.44, 12.66], [-1.62, 2.3, 13.11], [-0.0, 0.56, 14.81], [-1.62, 1.95, 15.27], [-0.0, 4.48, 15.27], [-3.24, 3.34, 15.72], [-1.62, 1.59, 17.42], [-3.24, 2.99, 17.87], [-1.62, 0.46, 17.87], [-1.62, 4.38, 18.33], [-9.73, 2.68, 20.1], [-1.62, 4.06, 20.46], [-3.28, 1.51, 20.58], [-3.3, 0.35, 20.99], [-1.61, 3.76, 22.81], [-3.22, 0.08, 23.06], [-1.63, 2.6, 23.21], [-1.65, 1.44, 23.61], [-8.11, 2.48, 7.09], [-6.49, 3.78, 7.53], [-8.11, 1.31, 7.41], [-8.11, 0.13, 7.78], [-6.49, 3.56, 9.66], [-8.11, 4.95, 10.02], [-0.0, 2.41, 10.07], [-0.0, 1.26, 10.48], [-8.11, 4.58, 12.2], [0.0, 0.91, 12.66], [-8.11, 3.44, 12.66], [-8.11, 2.3, 13.11], [-6.49, 0.56, 14.81], [-8.11, 1.95, 15.27], [-6.49, 4.48, 15.27], [-9.73, 3.34, 15.72], [-8.11, 1.59, 17.42], [0.0, 2.99, 17.87], [-8.11, 0.46, 17.87], [-8.11, 4.38, 18.33], [-6.46, 2.65, 20.17], [-8.11, 4.06, 20.46], [-9.73, 1.53, 20.52], [-9.73, 0.38, 20.94], [-8.11, 3.76, 22.81], [-9.73, 0.13, 23.03], [-8.1, 2.6, 23.21], [-8.08, 1.44, 23.61], [-0.0, 4.38, 36.11], [-0.0, 1.85, 34.29], [-0.0, 4.37, 32.64], [-9.73, 1.84, 30.98], [-9.73, 4.28, 29.44], [-0.0, 1.66, 27.94], [-9.72, 4.15, 26.53], [-4.87, 4.38, 36.11], [-4.87, 1.85, 34.29], [-4.86, 4.37, 32.64], [-4.86, 1.84, 30.98], [-4.86, 4.44, 29.3], [-4.86, 1.96, 27.45], [-4.86, 4.78, 25.36], [-2.44, 1.85, 36.11], [-2.43, 4.38, 34.29], [-2.43, 1.84, 32.64], [-2.43, 4.37, 30.98], [-2.49, 1.85, 29.24], [-2.6, 4.37, 27.61], [-1.87, 1.64, 25.64], [-7.3, 1.85, 36.11], [-7.3, 4.38, 34.29], [-7.3, 1.84, 32.64], [-7.29, 4.37, 30.98], [-7.24, 1.85, 29.23], [-7.12, 4.37, 27.61], [-7.86, 1.65, 25.64]], "relaxed_positions_A": [[-4.87, 2.48, 7.09], [-3.24, 3.78, 7.53], [-4.86, 1.31, 7.41], [-4.86, 0.13, 7.78], [-3.24, 3.56, 9.66], [-4.87, 4.95, 10.02], [-6.49, 2.41, 10.07], [-6.49, 1.26, 10.48], [-4.86, 4.58, 12.2], [-6.49, 0.91, 12.66], [-4.86, 3.44, 12.66], [-4.86, 2.3, 13.11], [-3.24, 0.56, 14.81], [-4.86, 1.95, 15.27], [-3.24, 4.48, 15.27], [-6.49, 3.34, 15.72], [-4.86, 1.59, 17.42], [-6.49, 2.99, 17.87], [-4.86, 0.46, 17.87], [-4.86, 4.38, 18.33], [-3.25, 2.66, 20.06], [-4.86, 4.05, 20.51], [-6.49, 1.51, 20.47], [-6.5, 0.37, 20.88], [-4.86, 3.81, 22.79], [-6.49, 0.12, 23.03], [-4.86, 2.6, 23.06], [-4.86, 1.43, 23.35], [-1.62, 2.48, 7.09], [-0.0, 3.78, 7.53], [-1.62, 1.31, 7.41], [-1.62, 0.13, 7.78], [-0.0, 3.56, 9.66], [-1.62, 4.95, 10.02], [-3.24, 2.41, 10.07], [-3.24, 1.26, 10.48], [-1.62, 4.58, 12.2], [-3.24, 0.91, 12.66], [-1.62, 3.44, 12.66], [-1.62, 2.3, 13.11], [0.0, 0.56, 14.81], [-1.62, 1.95, 15.27], [0.0, 4.48, 15.27], [-3.24, 3.34, 15.72], [-1.62, 1.59, 17.42], [-3.24, 2.99, 17.87], [-1.62, 0.46, 17.87], [-1.62, 4.38, 18.33], [-9.73, 2.67, 20.04], [-1.61, 4.05, 20.5], [-3.24, 1.51, 20.47], [-3.23, 0.37, 20.88], [-1.61, 3.78, 22.69], [-3.24, 0.12, 23.03], [-1.64, 2.62, 23.1], [-1.65, 1.47, 23.52], [-8.11, 2.48, 7.09], [-6.49, 3.78, 7.53], [-8.11, 1.31, 7.41], [-8.11, 0.13, 7.78], [-6.49, 3.56, 9.66], [-8.11, 4.95, 10.02], [-0.0, 2.41, 10.07], [-0.0, 1.26, 10.48], [-8.11, 4.58, 12.2], [0.0, 0.91, 12.66], [-8.11, 3.44, 12.66], [-8.11, 2.3, 13.11], [-6.49, 0.56, 14.81], [-8.11, 1.95, 15.27], [-6.49, 4.48, 15.27], [-9.73, 3.34, 15.72], [-8.11, 1.59, 17.42], [0.0, 2.99, 17.87], [-8.11, 0.46, 17.87], [-8.11, 4.38, 18.33], [-6.48, 2.66, 20.06], [-8.11, 4.05, 20.5], [-9.73, 1.53, 20.48], [-9.73, 0.39, 20.93], [-8.11, 3.78, 22.69], [-9.73, 0.13, 23.1], [-8.09, 2.62, 23.1], [-8.07, 1.47, 23.52], [-0.01, 4.13, 36.35], [-0.0, 1.6, 34.52], [-0.0, 4.12, 32.88], [-9.73, 1.59, 31.21], [-9.73, 4.09, 29.51], [0.0, 1.53, 27.9], [-9.73, 4.06, 26.36], [-4.87, 4.13, 36.35], [-4.87, 1.6, 34.52], [-4.87, 4.12, 32.88], [-4.86, 1.59, 31.21], [-4.86, 4.08, 29.41], [-4.86, 1.45, 27.45], [-4.86, 3.91, 25.71], [-2.44, 1.6, 36.35], [-2.43, 4.13, 34.52], [-2.43, 1.59, 32.88], [-2.43, 4.12, 31.21], [-2.51, 1.61, 29.38], [-2.55, 4.13, 27.59], [-1.94, 1.52, 25.58], [-7.3, 1.6, 36.35], [-7.3, 4.13, 34.52], [-7.3, 1.59, 32.88], [-7.3, 4.12, 31.21], [-7.22, 1.61, 29.38], [-7.17, 4.13, 27.6], [-7.79, 1.52, 25.58]], "largest_force_eV_per_A": 0.079}, "run_times": ["structure search with the learned potential PET-MAD and D3 (112 atoms): 285 s on 16 vCPUs (AMD EPYC).", "r²SCAN+rVV10 potentials and edges of a bulk crystal in our DFT code (4 atoms): 4 s on 16 vCPUs (AMD EPYC).", "HSE06 band edges of a bulk crystal in our DFT code (4 atoms): 6 s on 16 vCPUs (AMD EPYC).", "r²SCAN+rVV10 relaxation of a slab in our DFT code, 2 runs (84 to 112 atoms): 39 to 289 s each on 16 vCPUs (AMD EPYC).", "r²SCAN+rVV10 single point of a slab in our DFT code, 2 runs (84 to 112 atoms): 40 to 76 s each on 16 vCPUs (AMD EPYC).", "r²SCAN+rVV10 relaxation of a slab in our DFT code (28 atoms): 71 s on 16 vCPUs (AMD EPYC).", "r²SCAN+rVV10 single point of a slab in our DFT code (28 atoms): 23 s on 16 vCPUs (AMD EPYC)."]}